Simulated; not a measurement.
{"material": "amorphous Sb₂₄Ge₂₁Si₁₃Te₄₂", "family": "chalcogenide glasses", "design": {"Ge": 21, "As": 0, "Sb": 24, "Si": 13, "Ga": 0, "chalcogens": {"Te": 100}}, "nominal_atomic_percent": {"Sb": 24, "Ge": 21, "Si": 13, "Te": 42.0}, "method": "One small cell of this glass, which a learned potential quenched from the melt. r²SCAN-D3 in the DFT code relaxed the atoms without spin, in a cell whose volume the potential had set, and HSE06 was run on the result. A gap lies between a cell's highest filled and lowest empty levels at Γ. The gap without tail states leaves about four orbitals per hundred atoms out of each band. The formation energy is from the elements' crystals, with no correction. The quench is many orders of magnitude faster than any real melt's, and the glass has no hydrogen or pores, so a deposited film may be denser or lighter. This composition may crystallise or unmix when it is really melted. In tests r²SCAN-D3 lowered the potential's resting cells by 20 to 75 meV/atom, so the potential's structures are approximate.", "check_against_measurements": "None of these values has been checked against measurements.", "atoms_in_the_cell": {"Ge": 17, "Sb": 18, "Si": 10, "Te": 33}, "shows_crystalline_order": false, "formation_energy_ev_per_atom": 0.062, "r2scan_gap_ev": 0.524, "r2scan_gap_without_tail_states_ev": 1.027, "hse06_gap_ev": 0.776, "hse06_gap_without_tail_states_ev": 1.318, "relaxation": {"converged": true, "steps": 14, "energy_change_ev": -1.914, "largest_force_left_ev_per_angstrom": 0.024}, "structure_from_the_learned_potential": {"cubic_cell_side_angstrom": 13.603, "positions_angstrom": {"Ge": [[7.82, 13.086, 4.454], [6.952, 0.91, 6.566], [1.663, 2.33, 4.201], [0.559, 6.219, 3.042], [7.457, 7.469, 6.089], [11.261, 11.152, 5.992], [12.134, 8.279, 0.539], [7.652, 10.6, 9.703], [1.128, 11.235, 10.243], [6.198, 6.929, 10.005], [12.625, 7.112, 4.791], [7.022, 6.035, 13.384], [7.039, 7.578, 3.54], [1.03, 7.593, 6.421], [11.053, 9.926, 2.068], [0.488, 3.814, 2.613], [8.716, 9.43, 2.955]], "Sb": [[10.784, 12.544, 1.453], [4.229, 12.781, 3.785], [7.884, 11.791, 1.913], [5.008, 10.9, 1.706], [2.93, 13.039, 13.183], [5.552, 10.661, 8.009], [5.212, 7.814, 7.626], [10.412, 6.227, 0.558], [2.669, 9.093, 10.8], [2.575, 8.96, 0.113], [0.555, 1.026, 0.14], [2.99, 4.423, 7.752], [10.404, 3.469, 4.268], [1.024, 2.486, 6.794], [6.669, 0.896, 10.716], [2.037, 3.519, 0.412], [8.446, 8.296, 13.533], [10.954, 12.738, 12.068]], "Si": [[4.425, 11.007, 10.362], [2.928, 12.8, 10.562], [0.69, 7.249, 0.837], [0.375, 10.843, 8.017], [8.264, 0.637, 8.628], [8.453, 4.172, 7.928], [8.255, 4.449, 11.928], [5.087, 1.28, 2.496], [4.157, 0.979, 9.618], [12.998, 11.109, 11.884]], "Te": [[12.081, 9.183, 7.981], [8.542, 9.942, 5.643], [4.296, 0.633, 7.12], [12.783, 9.881, 4.033], [13.116, 12.962, 7.085], [1.536, 13.486, 3.294], [12.549, 4.3, 5.993], [6.459, 11.665, 11.871], [10.541, 5.314, 11.356], [7.087, 3.524, 5.934], [4.086, 3.221, 3.769], [4.754, 6.622, 12.21], [11.761, 2.929, 1.824], [10.209, 6.346, 3.661], [4.816, 9.015, 3.781], [6.579, 5.302, 2.233], [0.537, 5.464, 12.633], [10.429, 13.561, 4.646], [4.773, 1.63, 13.583], [2.222, 9.996, 6.519], [12.11, 8.779, 11.554], [9.5, 6.391, 7.433], [10.128, 2.385, 8.576], [7.569, 1.619, 2.78], [8.513, 8.229, 10.558], [2.63, 6.245, 4.721], [8.621, 2.146, 12.802], [12.744, 1.193, 11.327], [0.585, 10.999, 0.559], [1.126, 6.273, 8.705], [9.612, 12.106, 8.839], [6.709, 4.201, 9.833], [2.914, 3.062, 10.301]]}}, "structure_relaxed_by_dft": {"cubic_cell_side_angstrom": 13.603, "positions_angstrom": {"Ge": [[7.85, 0.14, 4.445], [6.619, 0.931, 6.554], [1.813, 2.433, 4.033], [0.844, 6.216, 2.916], [7.241, 7.537, 6.172], [11.334, 11.094, 6.151], [12.188, 8.121, 0.532], [7.685, 10.529, 9.725], [1.147, 11.248, 10.294], [6.427, 6.819, 10.072], [12.888, 7.44, 4.421], [7.048, 6.051, 13.362], [7.036, 7.701, 3.577], [1.025, 7.527, 6.288], [11.157, 9.892, 2.031], [0.52, 3.798, 2.444], [9.099, 9.163, 3.453]], "Sb": [[10.693, 12.497, 1.497], [4.493, 12.946, 3.643], [8.072, 11.701, 2.654], [5.425, 11.159, 1.549], [2.923, 13.114, 13.24], [5.548, 10.573, 8.116], [5.132, 7.766, 7.89], [10.444, 6.11, 0.49], [2.579, 9.045, 10.873], [2.63, 9.126, 0.139], [0.414, 0.957, 0.115], [2.873, 4.37, 7.624], [10.485, 3.221, 4.563], [1.048, 2.405, 6.581], [6.445, 0.982, 10.585], [1.939, 3.468, 0.172], [8.524, 8.247, 13.474], [10.828, 12.443, 12.108]], "Si": [[4.416, 10.886, 10.492], [3.017, 12.756, 10.633], [0.854, 7.266, 0.708], [0.354, 10.812, 8.086], [8.03, 0.662, 8.546], [8.124, 4.055, 8.007], [8.215, 4.325, 11.984], [5.188, 1.455, 2.288], [3.967, 0.978, 9.497], [12.985, 11.02, 11.915]], "Te": [[12.048, 9.158, 7.983], [8.615, 9.786, 6.007], [4.031, 0.414, 6.983], [12.986, 10.068, 3.965], [13.055, 12.927, 7.156], [1.78, 13.561, 3.148], [12.564, 4.276, 6.197], [6.486, 11.249, 11.956], [10.428, 5.273, 11.245], [6.66, 3.529, 6.046], [4.129, 3.451, 3.416], [4.783, 6.715, 12.213], [11.68, 3.003, 2.015], [10.489, 6.624, 3.853], [4.939, 9.235, 3.597], [7.01, 5.394, 2.327], [0.533, 5.526, 12.492], [10.408, 0.314, 4.969], [4.905, 1.514, 13.39], [2.129, 9.912, 6.513], [12.204, 8.659, 11.565], [9.18, 6.278, 7.497], [9.902, 2.375, 8.374], [7.702, 1.804, 2.446], [8.753, 8.208, 10.57], [2.777, 6.361, 4.69], [8.626, 2.106, 12.838], [12.367, 1.121, 11.479], [0.521, 11.044, 0.567], [0.948, 6.22, 8.532], [9.496, 12.224, 8.732], [6.455, 3.977, 10.02], [2.52, 2.99, 10.133]]}}, "run_times": ["a learned potential's quench at 0.5 K/ps in LAMMPS, 4 melts to a run, 4 runs (400 atoms): 4,263 to 4,429 s each on 4 vCPUs (Intel Xeon).", "a learned potential's quench of 6 small cells in LAMMPS (81 atoms): 281 s on 4 vCPUs (AMD EPYC).", "r²SCAN-D3 relaxation, 6 runs (78 to 83 atoms): 95 to 276 s each on 16 vCPUs (AMD EPYC).", "r²SCAN-D3 single point, 6 runs (78 to 83 atoms): 9 to 15 s each on 16 vCPUs (AMD EPYC, Intel Xeon).", "HSE06 single point, 6 runs (78 to 83 atoms): 28 to 43 s each on 16 vCPUs (AMD EPYC, Intel Xeon)."]}